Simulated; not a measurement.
{"subject": "Segregation of In to the Σ11 (113)[1-10] symmetric tilt boundary of Rh (fcc)", "series": ["Guests at the Σ11 (113)[1-10] symmetric tilt boundary of Rh (fcc), in which the guest changes", "In at the grain boundaries of Rh (fcc), in which the boundary changes", "In at the Σ11 (113)[1-10] symmetric tilt boundary of fcc metals, in which the host changes"], "method": "Plane-wave PAW r²SCAN, at a cutoff of 450 eV, with no spin–orbit coupling, zero-point energy or entropy. The periodic cell has 168 sites and one guest for every 0.84 nm² of the boundary, 8.9 Å from its images. Its size is fixed, and its second boundary, whose atoms are held, is 13.9 Å away. The learned potential PET-MAD proposed forms at the boundary from 19 starts. r²SCAN relaxed 4 of those forms, mostly the likeliest to be lowest. The perfect crystal, in a cell of 108 sites, was searched likewise. The starts had the guest both on sites and in holes, and an atom that it replaces goes to the perfect crystal. A guest beside a vacancy wasn't tried, and a large one may lie lower there. Relaxations ran to 0.015 eV/Å, looser than the program's default, on 5 k-points with a Gaussian smearing of 0.25 eV. Each energy is a single point on 24 k-points, at a smearing of 0.15 eV, with a search for lower electronic states, extrapolated to no smearing. In those the program solves a few k-points and interpolates to the rest, which isn't its default, and the search's trials take a coarser mesh. The other cells' meshes are about as dense. The other methods are such single points on r²SCAN's lowest structures, scaled to their own volume of Rh: PBEsol (360 eV, lengths × 0.9943) and RPBE (360 eV, lengths × 1.0142). Neighbours are an element's atoms up to 1.25 times as far as its nearest. A segregation energy is a form's energy less that of the guest's lowest form in the perfect crystal, so a negative one means that the boundary binds it. Whether the guest would dissolve or precipitate isn't tested.", "known_errors": "In our tests on 14 cases in metals, twice the area moved the lowest segregation energy by 0.04 eV on average (6% of the mean size, and at most 0.20 eV), and the change in the work of separation by 0.05 eV on average (5% of the mean size, and at most 0.39 eV). Harder searches on other potentials found a form over 0.05 eV lower, in the bulk or at the boundary, in none of 40 random cases, and on the faces in 1 of 40.", "lab_check": "This sort missed its lab check, of segregation energies in metals. Differences between guests' enthalpies in one metal were off by 0.43 eV, or 139% of their measured size. The median of three of our higher-energy boundaries stood for a polycrystal. Ours is the lowest site's energy at 0 K, while a measurement is made hot, and averages over many sites.", "clean_boundary": {"method": "r²SCAN", "crystal": "fcc", "sigma": 11, "disorientation_deg": 50.48, "energy_J_m2": 0.515, "excess_volume_A": 0.12, "work_of_separation_J_m2": 4.86, "roomiest_hole_radius_A": 2.05, "roomiest_hole_radius_in_the_bulk_A": 1.9, "repeat_in_coincidence_cells": 1, "found_by": "A search of 3,020 trials on interatomic potentials, ranked by the learned PET-MAD, varied the grains' slide, the boundary's number of atoms and its repeat, at the crystal's composition. r²SCAN relaxed the lowest candidates, and this is the lowest of those that ended soundly, or the simplest that ties with it."}, "in_the_perfect_crystal": [{"form": "in place of Rh", "r²SCAN": {"site_without_the_guest": {"neighbours": "12 Rh at a mean 2.69 Å", "Voronoi_volume_A3": 13.7}, "guest_to_neighbours_A": {"Rh": [2.74, 2.74, 2.74, 2.74, 2.74, 2.74, 2.74, 2.74, 2.74, 2.74, 2.74, 2.74]}, "guest_Voronoi_volume_A3": 14.5, "largest_move_of_the_host_A": 0.05, "guest_Bader_charge_e": 0.82}}], "at_the_boundary": [{"form": "in place of Rh, on the plane (the roomiest site)", "such_places_per_nm2": 8.35, "r²SCAN": {"site_without_the_guest": {"neighbours": "12 Rh at a mean 2.73 Å", "Voronoi_volume_A3": 14.5}, "guest_to_neighbours_A": {"Rh": [2.74, 2.74, 2.75, 2.75, 2.76, 2.76, 2.76, 2.76, 2.82, 2.82, 2.82, 2.82]}, "guest_Voronoi_volume_A3": 15.4, "largest_move_of_the_host_A": 0.07, "guest_Bader_charge_e": 0.8, "segregation_energy_eV": -0.35}}, {"form": "in place of Rh, 1.3 Å from the plane", "such_places_per_nm2": 16.7, "r²SCAN": {"site_without_the_guest": {"neighbours": "11 Rh at a mean 2.67 Å", "Voronoi_volume_A3": 14.1}, "guest_to_neighbours_A": {"Rh": [2.58, 2.71, 2.71, 2.73, 2.73, 2.73, 2.75, 2.75, 2.78, 2.78, 2.78]}, "guest_Voronoi_volume_A3": 15.1, "largest_move_of_the_host_A": 0.09, "guest_Bader_charge_e": 0.8, "segregation_energy_eV": -0.19}}, {"form": "in place of Rh, 2.3 Å from the plane", "such_places_per_nm2": 16.7, "r²SCAN": {"site_without_the_guest": {"neighbours": "12 Rh at a mean 2.69 Å", "Voronoi_volume_A3": 13.8}, "guest_to_neighbours_A": {"Rh": [2.7, 2.71, 2.71, 2.74, 2.74, 2.74, 2.74, 2.76, 2.77, 2.77, 2.77, 2.77]}, "guest_Voronoi_volume_A3": 14.6, "largest_move_of_the_host_A": 0.07, "guest_Bader_charge_e": 0.81, "segregation_energy_eV": 0.01}}, {"form": "in place of Rh, 3.5 Å from the plane (the tightest site)", "such_places_per_nm2": 16.7, "r²SCAN": {"site_without_the_guest": {"neighbours": "12 Rh at a mean 2.68 Å", "Voronoi_volume_A3": 13.6}, "guest_to_neighbours_A": {"Rh": [2.72, 2.72, 2.72, 2.73, 2.73, 2.73, 2.73, 2.74, 2.74, 2.75, 2.75, 2.76]}, "guest_Voronoi_volume_A3": 14.5, "largest_move_of_the_host_A": 0.07, "guest_Bader_charge_e": 0.82, "segregation_energy_eV": 0.04}}], "lowest_form": {"segregation_energy_eV": {"r²SCAN": -0.35, "PBEsol": -0.38, "RPBE": -0.34}, "agreement": "The methods agree on the sign. In r²SCAN, PBEsol and RPBE the boundary binds the guest. They span 0.04 eV, or 11% of the largest."}, "cohesion": {"method": "The cell is parted at the weakest cut that was found for the clean boundary (others may be as weak) by 13 Å of vacuum, with a dipole correction, and relaxed. The change in the work of separation is the guest's energy on the faces less that in its lowest form at the boundary (Rice and Wang's measure), so a positive one strengthens it and a negative one embrittles it. This is ideal brittle parting, with no plasticity, and it matters only as far as the guest gathers there. r²SCAN relaxed 3 of the potential's forms on the faces.", "lab_check": "This sort passed its lab check, of the sign of a guest's effect on cohesion in metals. Most of those measurements are loose, and the size of the change is unchecked.", "with_the_guest_in_its_lowest_form_on_or_just_under_either_face": {"form": "in place of Rh, 0.4 Å beyond the outermost plane of a face", "r²SCAN": {"site_without_the_guest": {"neighbours": "7 Rh at a mean 2.63 Å"}, "guest_off_that_site_A": 0.39, "guest_to_neighbours_A": {"Rh": [2.76, 2.76, 2.79, 2.82, 2.82, 2.87, 2.87]}, "largest_move_of_the_host_A": 0.07, "guest_Bader_charge_e": 0.53, "change_in_work_function_eV": -0.09, "segregation_energy_eV": -1.5}, "change_in_work_of_separation_eV_per_guest": {"r²SCAN": -1.15, "PBEsol": -1.3, "RPBE": -1.08}, "at_this_coverage": {"r²SCAN": {"J_m2": -0.22, "percent_of_the_clean_work": -4.5}}, "agreement": "The methods agree on the sign. In r²SCAN, PBEsol and RPBE it lowers the work of separation of the boundary. They span 0.22 eV, or 17% of the largest."}, "with_the_guest_left_where_that_cut_finds_it": "the same form"}, "structure": {"about": "The lowest form at the boundary, relaxed in r²SCAN, in Å, from the guest outwards. The boundary is normal to z.", "cell": [[9.406, 4.457, 0.0], [0.0, 8.913, 0.0], [0.0, 0.0, 27.75]], "atoms": "In 0.00 0.00 0.00; Rh 0.00 -2.42 -1.28; Rh 0.00 -2.42 1.29; Rh 2.75 0.08 0.00; Rh -2.75 0.08 0.00; Rh -1.36 -0.35 -2.37; Rh -1.36 -0.35 2.37; Rh 1.37 -0.35 2.37; Rh 1.37 -0.35 -2.37; Rh -1.35 2.12 -1.28; Rh -1.35 2.12 1.28; Rh 1.35 2.12 1.28; Rh 1.35 2.12 -1.28; Rh -2.68 -2.35 -1.27; Rh 2.68 -2.35 -1.27; Rh -2.68 -2.35 1.27; Rh 2.68 -2.35 1.27; Rh 0.00 1.67 -3.51; Rh 0.00 1.67 3.51; Rh -1.35 -4.40 0.00; Rh -4.03 -0.34 2.34; Rh -4.03 -0.34 -2.34; Rh 4.03 -0.34 -2.34; Rh 4.03 -0.34 2.34; Rh -1.34 -2.78 -3.52; Rh -1.34 -2.78 3.52; Rh 1.34 -2.78 -3.52; Rh 1.34 -2.78 3.52; Rh 1.35 4.52 0.00; Rh 0.00 4.09 -2.36; Rh 0.00 4.09 2.36; Rh 0.00 -0.75 -4.66; Rh 0.00 -0.75 4.66; Rh -4.03 2.10 -1.27; Rh 4.03 2.10 1.27; Rh -4.03 2.10 1.27; Rh 4.04 2.10 -1.27; Rh -2.69 1.68 -3.51; Rh -2.69 1.68 3.51; Rh 2.69 1.68 -3.51; Rh 2.69 1.68 3.51; Rh -2.70 -0.75 -4.67; Rh -2.70 -0.75 4.67; Rh 2.70 -0.75 -4.67; Rh 2.70 -0.75 4.67; Rh 2.70 4.13 -2.34; Rh 2.70 4.13 2.34; Rh -4.02 -4.39 0.00; Rh -2.69 -4.79 2.34; Rh -2.69 -4.79 -2.34; Rh -4.03 -2.78 -3.51; Rh -4.03 -2.78 3.51; Rh 4.01 4.52 0.00; Rh -1.34 1.27 -5.80; Rh 1.35 1.27 -5.80; Rh -1.34 1.28 5.80; Rh 1.35 1.28 5.80; Rh -1.35 3.70 4.66; Rh -1.35 3.71 -4.66; Rh 1.35 3.71 -4.66; Rh 1.35 3.70 4.66; Rh 0.00 -3.18 -5.80; Rh 0.00 -3.18 5.80; Rh -2.69 -3.18 -5.81; Rh -2.69 -3.18 5.81; Rh 2.69 -3.18 -5.81; Rh 2.69 -3.18 5.81; Rh -1.34 -1.16 -6.95; Rh 1.35 -1.16 -6.95; Rh -1.34 -1.16 6.95; Rh 1.34 -1.16 6.95; Rh -4.03 1.28 -5.80; Rh -4.03 1.28 5.80; Rh 4.04 1.28 -5.80; Rh 4.04 1.28 5.80; Rh 4.03 3.71 -4.66; Rh 4.03 3.71 4.66; Rh 0.00 3.30 -6.94; Rh 0.00 3.30 6.95; Rh -4.03 -5.21 -4.66; Rh -4.03 -5.21 4.66; Rh -4.03 -1.16 -6.94; Rh -4.03 -1.16 6.94; Rh 4.03 -1.16 -6.94; Rh 4.03 -1.16 6.94; Rh 4.03 6.13 -3.51; Rh 4.03 6.13 3.51; Rh 0.00 0.87 -8.09; Rh 0.00 0.87 8.09; Rh 2.69 3.30 -6.95; Rh 2.69 3.30 6.95; Rh -2.69 0.87 -8.09; Rh 2.69 0.87 -8.09; Rh -2.69 0.87 8.09; Rh 2.69 0.87 8.09; Rh -1.34 -3.59 -8.09; Rh 1.34 -3.59 -8.09; Rh -1.34 -3.59 8.09; Rh 1.34 -3.59 8.09; Rh -2.69 -5.61 -6.95; Rh -2.69 -5.61 6.95; Rh 0.00 -1.57 -9.23; Rh 0.00 -1.57 9.24; Rh -4.03 -3.59 -8.09; Rh -4.03 -3.59 8.09; Rh -2.69 -1.57 -9.23; Rh -2.69 -1.56 9.24; Rh 2.69 -1.57 -9.23; Rh 2.69 -1.57 9.24; Rh -1.34 2.89 -9.23; Rh 1.35 2.89 -9.23; Rh -1.34 2.89 9.23; Rh 1.35 2.89 9.23; Rh -1.34 0.47 -10.37; Rh 1.35 0.47 -10.37; Rh -1.34 0.47 10.37; Rh 1.35 0.47 10.37; Rh 4.03 2.89 -9.23; Rh 4.03 2.89 9.24; Rh 4.03 5.32 -8.09; Rh 4.03 5.32 8.09; Rh 0.00 -3.99 -10.37; Rh 0.00 -3.99 10.37; Rh -4.03 0.47 -10.37; Rh -4.03 0.47 10.37; Rh 4.03 0.47 -10.37; Rh 4.03 0.47 10.37; Rh -2.69 -3.99 -10.37; Rh -2.69 -3.99 10.37; Rh -4.03 -6.02 -9.23; Rh -4.03 -6.02 9.24; Rh 2.69 4.92 -10.37; Rh 2.69 4.92 10.37; Rh -1.34 -1.97 -11.55; Rh 1.35 -1.97 -11.55; Rh -1.34 -1.97 11.55; Rh 1.35 -1.97 11.55; Rh 0.00 2.49 -11.55; Rh 0.00 2.49 11.55; Rh -2.68 2.49 -11.55; Rh 2.69 2.49 -11.55; Rh -2.69 2.48 11.56; Rh 2.69 2.48 11.55; Rh -4.03 -1.97 -11.55; Rh 4.03 -1.97 -11.55; Rh -4.03 -1.97 11.55; Rh 4.03 -1.97 11.55; Rh 0.00 0.05 -12.61; Rh 0.00 0.05 12.61; Rh -2.68 0.05 -12.61; Rh 2.69 0.05 -12.61; Rh -2.68 0.05 12.61; Rh 2.69 0.05 12.61; Rh -1.34 -4.41 -12.61; Rh -1.34 -4.41 12.61; Rh 1.35 4.50 -12.61; Rh 1.35 4.50 12.61; Rh -4.03 -4.41 -12.61; Rh -4.03 -4.41 12.61; Rh 4.03 4.50 -12.61; Rh 4.03 4.50 12.61; Rh 0.00 -2.38 -13.87; Rh -1.34 2.08 -13.87; Rh 1.35 2.08 -13.87; Rh -2.68 -2.38 -13.87; Rh 2.69 -2.38 -13.87; Rh -4.03 2.08 -13.87; Rh 4.03 2.08 -13.87"}, "run_times": ["relaxations with the learned potential PET-MAD, which propose the guest's sites, 3 runs (108 to 168 atoms): 163 to 192 s each on 16 vCPUs (AMD EPYC, Intel Xeon).", "r²SCAN relaxation, 3 runs (108 to 109 atoms): 100 to 350 s each on 8 vCPUs (AMD EPYC, Intel Xeon).", "r²SCAN single point, with a search for lower electronic states, in the DFT code, 2 runs (108 to 168 atoms): 33 to 257 s each on one H200.", "r²SCAN single point, with a search for lower electronic states, in the DFT code, 5 runs (108 to 168 atoms): 314 to 1,711 s each on 16 vCPUs (AMD EPYC, Intel Xeon).", "PBEsol stresses of the perfect crystal, for its lattice, in the DFT code (1 atoms): 6 s on 16 vCPUs (AMD EPYC).", "PBEsol single point, with a search for lower electronic states, in the DFT code, 2 runs (108 atoms): 144 to 220 s each on 8 vCPUs (AMD EPYC, Intel Xeon).", "RPBE stresses of the perfect crystal, for its lattice, in the DFT code (1 atoms): 5 s on 16 vCPUs (AMD EPYC).", "RPBE single point, with a search for lower electronic states, in the DFT code, 2 runs (108 atoms): 247 to 508 s each on 8 vCPUs (AMD EPYC, AMD EPYC 9755).", "r²SCAN relaxation, 2 runs (168 atoms): 15 to 20 s each on one H200.", "r²SCAN relaxation, 5 runs (168 atoms): 172 to 331 s each on 16 vCPUs (AMD EPYC).", "r²SCAN single point, with a search for lower electronic states, in the DFT code, 3 runs (168 to 169 atoms): 72 to 279 s each on one H100.", "PBEsol single point, with a search for lower electronic states, in the DFT code, 3 runs (168 atoms): 33 to 52 s each on one H100.", "RPBE single point, with a search for lower electronic states, in the DFT code, 4 runs (168 atoms): 36 to 52 s each on one H100.", "r²SCAN relaxation, 4 runs (168 to 169 atoms): 18 to 31 s each on one H100.", "PBEsol single point, with a search for lower electronic states, in the DFT code (168 atoms): 37 s on one H200."]}